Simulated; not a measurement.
{"property": "structure and energy of a dislocation's core", "host": "AlAs", "host_structure": "zinc-blende", "dislocation": "Lomer edge dislocation", "burgers_vector": "1/2⟨110⟩, 4.02 Å long", "line": "⟨110⟩", "glide_plane": "{001}", "form": "Al core: another bonding, which relaxed from the start '6/8 ring'; As core: another bonding, which relaxed from the start '6/8 ring', split or spread over 7 Å (rings as seen along the line)", "series": "The Lomer edge dislocation by host and by form, and the dislocations of AlAs.", "cell": "A periodic cell of 280 atoms, 8.0 Å long along the line, has two straight dislocations of opposite sign. Each lies 15 Å from the nearest other, and the cell was strained to cancel its mean stress, except along the line. The two cores are chemically unlike, and can carry opposite charges, which shifts each one's electrostatic potential.", "method": "Plane-wave PAW DFT, at 0 K, with no vibrations or spin–orbit coupling. Every run has a cutoff of 330 eV (the middle of its fade, and below the program's default for many elements), with the DFT code's larger frozen core for As, and Gaussian smearing of 0.01 eV. r²SCAN relaxed the structures, at its own lattice. The values in HSE06 and a dielectric-dependent r²SCAN hybrid (12.1% exact exchange, which is 1/ε∞ in r²SCAN) are single points on those. Each supercell's energy follows the DFT code's search for lower electronic states, magnetic ones included. Forces are under 0.005 eV/Å on a 1×1×2 k-mesh that is shifted by a quarter step. The final energies and bands are on Γ-centred meshes, of 1×1×6 in r²SCAN, and 1×1×4 in HSE06 and the dielectric-dependent r²SCAN hybrid.", "search": "Classical potentials, fitted to other crystals of this sort or to this one, relaxed 2848 starts from elasticity, some after heating. DFT relaxed 3 of their low or well-known forms. The learned potential PET-MAD then relaxed 320 random leaps from the lowest, and DFT relaxed 1 of its other forms. Only neutral, stoichiometric cells of this period were tried.", "definition": "Energies are for each Å of one dislocation, as the mean of the two. The excess is over the same atoms in the perfect crystal, and depends on this cell. The core's energy is that less the array's anisotropic elastic energy, such that a lone dipole of width d along x has 2 E_core + 2 K ln(d/b). So it depends on the choice of b as the core's radius. The excess volume is the cell's over the crystal's for the same atoms, at the crystal's length along the line. It includes the change that would cancel the relaxation's leftover stress, by linear elasticity. Forms are compared by the core's energy, with r²SCAN's elastic energies in every method.", "known_errors": "This kind of calculation missed its check against measurements. Only 4 of 11 HSE06 level depths were within a factor of 1.5 (median error 61%), and those of partials in CdTe, ZnSe and GaN, which charge each other in these cells, were 680–850% too deep. r²SCAN matched 9 of 11 imaged forms, no better than guessing, missing AlN's edge and GaN's mixed core. Two spacings in CdTe were 1% and 11% too wide. Energies and bond lengths are unchecked. For the lowest forms of 12 partials and Lomer dislocations, a cell with 1.8 times the atoms changed the core's energy by 0.005 eV/Å (2%) on average, and the array's HSE06 gap by 0.05 eV (5%). Split and metallic cores can change several times as much. In 19 random cases, twice as many leaps from another seed found a lower form twice, by up to 0.015 eV/Å (4%), and once missed the first search's, by 0.07 eV/Å (12%). In 58 tests of r²SCAN, PBEsol and RPBE on small cells, these settings gave forces within 0.5% of those at 600 eV with the default cores.", "doubts": ["Some of these results are doubtful; see the notes after them."], "excess_energy_eV_per_ang": {"r²SCAN": 1.468, "HSE06": 1.442, "dielectric-dependent r²SCAN hybrid": 1.512}, "in_r²SCAN": {"core_energy_eV_per_ang": 0.74, "elastic_energy_eV_per_ang": 0.728, "prefactor_K_eV_per_ang": 0.517, "excess_volume_ang3_per_ang": 2.7, "crystal": {"lattice_ang": {"a": 5.68}, "stiffness_GPa": {"C11": 116, "C12": 55, "C44": 58}}}, "forms": {"energy_over_r²SCAN's_lowest_form_eV_per_ang": {"5/7 ring (rings as seen along the line)": {"r²SCAN": 0.0, "HSE06": 0.0, "dielectric-dependent r²SCAN hybrid": 0.0}, "Al core: another bonding, which relaxed from the start '6/8 ring'; As core: another bonding, which relaxed from the start '6/8 ring', split or spread over 7 Å (rings as seen along the line)": {"r²SCAN": 0.399, "HSE06": 0.397, "dielectric-dependent r²SCAN hybrid": 0.414}}, "agreement": "No method puts another form more than 0.005 eV/Å below r²SCAN's lowest.", "caution": "Some of these results are doubtful; see the notes after them.", "notes_on_the_results": {"caution": ["The forms' two cores ended from 20 to 25 Å apart along x. The elastic term makes up for that only roughly: one 60° core of Si differed by 0.06 eV/Å (18%) between 17 and 21 Å."]}}, "Kohn_Sham_levels": {"about": "In eV above the perfect crystal's valence edge, as the potential at the atoms farthest from the cores places it, and at the mesh's k-points. Each lowest_empty_level includes any fall that r²SCAN finds on a mesh with 3×3 points across the line, which catches valleys away from Γ. They include the shifts from the array's strain. Where has_gap is false, bands overlap or are partly filled. bands has up to four filled and four empty ones that reach into the gap (in a magnetic cell each is one spin's), each as its lowest and highest level, its filling, and at its end nearest mid-gap its shares within 2.3 bonds of the Al core and the As core (where an even spread gives 0.12).", "r²SCAN": {"crystal's_gap": 1.81, "highest_filled_level": 0.48, "lowest_empty_level": 1.39, "has_gap": true}, "HSE06": {"crystal's_gap": 2.09, "highest_filled_level": 0.48, "lowest_empty_level": 1.7, "has_gap": true, "bands": [[0.1, 0.26, 1.0, 0.72, 0.01], [0.14, 0.33, 1.0, 0.83, 0.02], [0.34, 0.39, 1.0, 0.7, 0.03], [0.4, 0.48, 1.0, 0.62, 0.01], [1.71, 1.81, 0.0, 0.29, 0.4], [1.76, 2.04, 0.0, 0.5, 0.21], [1.82, 2.16, 0.0, 0.03, 0.63], [1.87, 2.26, 0.0, 0.05, 0.71]]}, "dielectric-dependent r²SCAN hybrid": {"crystal's_gap": 2.35, "highest_filled_level": 0.5, "lowest_empty_level": 1.92, "has_gap": true}}, "notes_on_the_results": {"doubts": ["A core is split or spread over 7 Å, so its parts lie nearer to the other dislocation than its middle does, and its energy depends on this cell more than a compact one's.", "So whatever happens over about 5 Å from a core may owe more to the cell than to a lone dislocation."]}, "run_times": ["r²SCAN relaxations of a clean dipole's atoms and cell, in the DFT code, 3 runs (280 atoms): 351 to 657 s each on 16 vCPUs (AMD EPYC).", "r²SCAN band edges of a clean dipole, in the DFT code, 2 runs (280 atoms): 38 to 50 s each on 16 vCPUs (AMD EPYC).", "r²SCAN band edges of a clean dipole, in the DFT code (280 atoms): 23 s on one H200.", "r²SCAN single point of a clean dipole, with a search for lower electronic states, in the DFT code (280 atoms): 236 s on 16 vCPUs (AMD EPYC).", "HSE06 single point of a clean dipole, with a search for lower electronic states, in the DFT code (280 atoms): 22 s on one H200.", "dielectric-dependent r²SCAN hybrid single point of a clean dipole, with a search for lower electronic states, in the DFT code (280 atoms): 33 s on one H100.", "a search for other forms of the cores, with the learned potential PET-MAD, 2 runs (280 atoms): 320 to 1,009 s each on 16 vCPUs (AMD EPYC, Intel Xeon).", "r²SCAN single point of the perfect supercell, with a search for lower electronic states, in the DFT code (280 atoms): 145 s on 16 vCPUs (AMD EPYC).", "HSE06 single point of the perfect supercell, with a search for lower electronic states, in the DFT code (280 atoms): 20 s on one H200.", "dielectric-dependent r²SCAN hybrid single point of the perfect supercell, with a search for lower electronic states, in the DFT code (280 atoms): 27 s on one H100."]}